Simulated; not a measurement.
{"series": "Thermal ALD from Mo(PF3)6 and SiH3CH3", "what_changes": "the film or its face", "about": "These values are gathered from the members' own records, and the series may have further members that aren't given here. A pair of members is compared in the methods that have both. The methods disagree on it if two put it in opposite orders, each by more than any stated margin, and it's otherwise too close to tell if one is within that margin. Signs are counted likewise. A percentage is null where the mean size is within the margin. Agreement between methods doesn't show that they're right.", "quantities": [{"quantity": "the width of the film's window of self-limited growth up to 400 °C, in K (25 for each temperature in it)", "methods_and_checks": ["Our own mean-field simulations of thermal ALD on one face of the film, every 25 °C from 50 to 650 °C, with rate constants from plane-wave DFT: rev-vdW-DF2's structures and vibrations, and each functional's single points. Doses are 10 Pa of the precursor for 2 s and 100 Pa of each co-reactant for 10 s. optB88-vdW is close kin to rev-vdW-DF2, and RPBE has no dispersion, which can give a molecule a false barrier to landing. The model has only the film's own surface and buries free carbon only where a quantity says so, so it can miss the decomposition that ends a real window. It assumes that by-products never return, so that an uphill cycle can run, that a dose of Si or B limits itself, and that just one layer of a compound film can react in a cycle, and mixes freely. It also assumes that H and a co-reactant's own species don't crowd the precursor's, though in DFT's layers they do. Many windows rest on that, so a note gives rev-vdW-DF2's value with shared crowding where it differs. Each cycle has its own list of steps, whose choice can change a carbon-bearing precursor's growth hundreds of times, and decide whether there is any. A full layer can jam, since a step's products need their whole size in it, which can give a false lack of growth. Growth can be very sensitive to those sizes: making one residue 7% smaller cut one cycle's a hundredfold, and giving fragments that differ only in H their own sizes, in place of one, moved some onsets by over 200 K, in several functionals alike. Growth counts as the film's where it's near its composition, the precursor doesn't go on depositing with its residues, and no one foreign solid stays favoured, with over one atom a nm² of its foreign elements on the face, through all the doses (in unlimited growth, the precursor's) of the last cycle, or of most of the last ones where they swing. One usually is after some dose, so a real film may be impure. Growth doesn't count as self-limited where a longer dose of the precursor, or of a co-reactant with Al or Zn, was found to raise the deposit steeply, to several layers. All four functionals put every checked deposition from a halide, a carbonyl or RuO4 too far uphill, by about half of its enthalpy's mean size, so a lack of growth, or etching, may be false even where they agree. This model missed our pass mark against published processes (70% of each outcome right, and temperatures within 50 K, better than guessing their median and 75% in order). So did an earlier version, whose cases guided its changes. It ran at its own doses, on flat faces, and is fitted to no case, but wasn't built blind to any. Growth counted, self-limited or not, at any temperature that the paper tried, unless one foreign solid stayed favoured. The figures are rev-vdW-DF2's. Its new cases are too few for a pass. Of 6 processes that grew the metal, it grew it in 3, but all of those are just old cases with one more dose. In 6 that grew an oxide or a nitride, it grew no metal, but nothing else either. For 7 precursors, its temperatures of decomposition were a mean 219 K from the published ones (42% of the absolute temperature; +162 K with its sign), or 120 K (23%; +40 K) if their carbon can become graphite, against 85 K for guessing their median. Many of the published ones are only upper bounds, and one is disputed. On the old cases, which are no test of the changes, it grew the metal in 19 of the 24 that did (RPBE in 4, and rev-vdW-DF2 in 2 if every adsorbate crowds every other), and wrongly in 3 of the 11 that didn't. It was off by 78 K (16%; +58 K) in 18 lowest reported temperatures of growth, against 47 K for guessing, and by 267 K (50%; +255 K) in 8 of decomposition, or 126 K (24%; +37 K) with graphite, against 86 K. Temperatures outside 50 to 650 °C count as those ends, and without graphite 9 of the 15 precursors didn't decompose below 650 °C. Most of the processes that grew the metal burn the ligands of Ru, Rh or Ir, and none confirms the model's growth from a chloride, or of a silicide or an aluminide. The model also missed our pass mark on published processes for Co, Cu, Ni, Pt, W and four nitrides, with no silicide or aluminide among them. They were listed beforehand, but the model was then changed after runs on closely related cycles, and a few weren't calculated. In rev-vdW-DF2 it grew the metal in 13 of 15 that did (7 if every adsorbate crowds every other, and 4 in RPBE), though two of those were only a Cu precursor's own decomposition. The count stayed at 13 until more of nitrogen's steps were added, which made it 14, but that came after these results had been seen, so the gain is no test. It grew the metal in just 2 of 12 more that had been set aside as poorer tests. It grew a conducting nitride in 2 of 10 that did, and only from 450 °C. Of 28 that gave an oxide, another nitride or nothing, it wrongly grew the conductor in 11 (4 with that crowding), and nothing in 14. With O₂ or O₃ as the only co-reactant, all 12 processes of Co, Cu, Ni and W really gave oxides, but it gave the metal in 7. It was off by a mean 122 K (23% of the absolute temperature; +89 K with its sign) in 11 lowest reported temperatures of growth, most of all on the nitrides, against 79 K for guessing their median. In 11 temperatures of decomposition, many only bounds and none on Cu or Ni, it was off by 264 K (51%; +264 K), or 135 K (26%; +84 K) with graphite, against 66 K. Those figures count as 650 °C the 2 that didn't grow below that, and the 7 that didn't decompose (1 with graphite)."], "members": [{"member": "Mo₃Si(110)", "rev-vdW-DF2": 0.0, "r²SCAN+rVV10": 0.0, "optB88-vdW": 0.0, "RPBE": 0.0}, {"member": "hexagonal MoSi₂(10-11)", "rev-vdW-DF2": 0.0, "r²SCAN+rVV10": 0.0, "optB88-vdW": 0.0, "RPBE": 0.0}, {"member": "tetragonal MoSi₂(110)", "rev-vdW-DF2": 0.0, "r²SCAN+rVV10": 0.0, "optB88-vdW": 0.0, "RPBE": 0.0}, {"member": "tetragonal MoSi₂(112)", "note": "Near or below the simulated amounts of CHC* and Si*, DFT's layers rebuild the face or react, so their saturation is unsure, and a real face may go on reacting.", "rev-vdW-DF2": 0.0, "r²SCAN+rVV10": 0.0, "optB88-vdW": 0.0, "RPBE": 0.0}], "agreement": {"margin": 25.0, "all methods but RPBE": {"on_each_member's_sign": {"agree": 0, "disagree": 0, "too_close_to_tell": 4}, "on_each_pair's_order": {"agree": 0, "disagree": 0, "too_close_to_tell": 6}}, "all methods": {"on_each_member's_sign": {"agree": 0, "disagree": 0, "too_close_to_tell": 4}, "on_each_pair's_order": {"agree": 0, "disagree": 0, "too_close_to_tell": 6}}, "r²SCAN+rVV10 against rev-vdW-DF2": {"on_each_member's_sign": {"agree": 0, "disagree": 0, "too_close_to_tell": 4}, "on_each_pair's_order": {"agree": 0, "disagree": 0, "too_close_to_tell": 6}, "mean_difference": 0.0, "mean_absolute_difference_as_percent_of_the_mean_size": null, "mean_absolute_difference_in_changes_between_members_as_percent_of_their_mean_size": null}, "optB88-vdW against rev-vdW-DF2": {"on_each_member's_sign": {"agree": 0, "disagree": 0, "too_close_to_tell": 4}, "on_each_pair's_order": {"agree": 0, "disagree": 0, "too_close_to_tell": 6}, "mean_difference": 0.0, "mean_absolute_difference_as_percent_of_the_mean_size": null, "mean_absolute_difference_in_changes_between_members_as_percent_of_their_mean_size": null}, "RPBE against rev-vdW-DF2": {"on_each_member's_sign": {"agree": 0, "disagree": 0, "too_close_to_tell": 4}, "on_each_pair's_order": {"agree": 0, "disagree": 0, "too_close_to_tell": 6}, "mean_difference": 0.0, "mean_absolute_difference_as_percent_of_the_mean_size": null, "mean_absolute_difference_in_changes_between_members_as_percent_of_their_mean_size": null}}}]}